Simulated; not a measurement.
{"formula": "Mo2Mn3Si", "space_group": "P6_3/mmc", "property": "orbital make-up of the electronic states", "method": {"name": "r²SCAN, with Löwdin's projections of the states", "program": "our DFT code", "known_error": "In our tests on 61 crystals, our DFT code and VASP agreed within 0.05 eV on a centre and 1 point on a share nine times in ten, but another choice of orbitals often changes a share by 10 to 60% of itself, and typically moves a centre by 0.1 eV, or by 0.3 for an early metal's d and 0.7 for a metal's p."}, "notes": ["Our DFT code projects the states on free atoms' orbitals, made orthogonal by Löwdin's method, and our own script averages over energy, so counts and shares are approximate.", "A shell's centre is the mean energy of the middle 80% of its filled states, over all its element's atoms, and its marks are the means around their 10% and 90% points. Its count includes its share of the bonds, so a formally empty shell has one too.", "Energies are from the Fermi level, and states are counted down to −12 eV, or −17 for Mo 4d and Si 3p. A shell may have gaps between its marks, so its centre is a mean and needn't be a level. Weight in a distant band can pull a mark far out, and the centre too.", "Densities of states are of both spins, and are converged to about 5%, except beside narrow peaks and in dips. Those at the Fermi level are averaged over about 0.1 eV, so beside a steep edge they take in its tail.", "The rest of the states lies in shells that aren't named, such as most elements' outer s, or in no orbital, as between the atoms. Most metals' empty p shells aren't projected on, so their neighbours' counts and shares take in part of that weight.", "The remaining notes are on the crystal's structure and ground state.", "r²SCAN can give a metal moments that are too large, or that the real one lacks, and can choose the wrong order."], "caution": "The crystal's structure or ground state is in some doubt; see the notes after the results.", "structure": {"cell": {"a": 4.789, "c": 7.828}, "sites": [["Mo", "4f", "1/3", "2/3", 0.0682], ["Mn", "6h", 0.8281, 0.6562, 0.25], ["Si", "2a", 0, 0, 0]], "relaxed_in": "r²SCAN", "starting_structure": "a guess, made by putting other elements into another crystal's structure, and relaxing or resizing it with learned potentials"}, "values": {"filled_shells": {"Mo 4d": {"electrons_per_atom": 5.3, "centre_eV": -2.4, "lower_mark_eV": -4.9, "upper_mark_eV": -0.5}, "Mn 3d": {"electrons_per_atom": 5.8, "centre_eV": -2.41, "lower_mark_eV": -4.4, "upper_mark_eV": -0.6}, "Si 3p": {"electrons_per_atom": 3.1, "centre_eV": -4.21, "lower_mark_eV": -6.1, "upper_mark_eV": -1.4}}, "states_at_the_fermi_level_per_eV_per_atom": 0.75, "mean_states_per_eV_per_atom_in_ranges_from_the_fermi_level": {"−1.5 to 0 eV": 1.06, "−0.3 to 0 eV": 0.97, "0 to 0.3 eV": 0.68, "0 to 1.5 eV": 0.74}, "shares_at_the_fermi_level_percent": {"Mn 3d": 49, "Mo 4d": 39, "Si 3p": 3, "the rest": 9}, "states_at_the_fermi_level_per_eV_per_atom_of_its_element": {"Mo 4d": 0.88, "Mn 3d": 0.74, "Si 3p": 0.14}}, "ground_state": {"method": "r²SCAN", "program": "our DFT code", "energy_above_hull_meV_per_atom": 54, "magnetic_order": "antiferromagnetic"}, "notes_on_the_results": {"notes": ["Within 1.5 eV of the Fermi level the density of states, per eV and atom and averaged over about 0.1 eV, is highest (1.24) at −1.45 eV. Within 1.5 eV of the Fermi level it is lowest (0.48) at +0.55 eV.", "The remaining notes are on the crystal's structure and ground state.", "In its magnetic order, a distortion shifts atoms by up to 0.04 Å, which is averaged out in the structure that is given."]}, "run_times": {"this_property": ["Our DFT code, r²SCAN single point with density of states (24 atoms, 200 k-points, 1,008-point k-mesh for the density of states, spin-polarised): 3.3 min on 16 vCPUs (Intel Xeon)."]}}